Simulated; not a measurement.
{"formula": "SnB2S4", "space_group": "P2_1/c", "property": "orbital make-up of the electronic states", "method": {"name": "r²SCAN, with Löwdin's projections of the states", "program": "our DFT code", "known_error": "In our tests on 61 crystals, our DFT code and VASP agreed within 0.05 eV on a centre and 1 point on a share nine times in ten, but another choice of orbitals often changes a share by 10 to 60% of itself, and typically moves a centre by 0.1 eV, or by 0.3 for an early metal's d and 0.7 for a metal's p."}, "notes": ["Our DFT code projects the states on free atoms' orbitals, made orthogonal by Löwdin's method, and our own script averages over energy, so counts and shares are approximate.", "A shell's centre is the mean energy of the middle 80% of its filled states, over all its element's atoms, and its marks are the means around their 10% and 90% points. Its count includes its share of the bonds, so a formally empty shell has one too.", "Energies are from the valence-band top, and states are counted down to −17 eV. A shell may have gaps between its marks, so its centre is a mean and needn't be a level. Weight in a distant band can pull a mark far out, and the centre too.", "The shares of the highest filled and the lowest empty state are means over any states that are degenerate with them. Those within 0.3 eV can differ, since a flatter band nearby can outweigh that state.", "The rest of the states lies in shells that aren't named, such as most elements' outer s, or in no orbital, as between the atoms.", "These states are calculated without spin–orbit coupling, which would split Sn 5p.", "The remaining notes are on the crystal's structure and ground state.", "The gap in r²SCAN is typically 20 to 30% too narrow, by our tests."], "values": {"filled_shells": {"Sn 5s": {"electrons_per_atom": 1.9, "centre_eV": -5.35, "lower_mark_eV": -7.8, "upper_mark_eV": -0.6}, "Sn 5p": {"electrons_per_atom": 1.5, "centre_eV": null, "lower_mark_eV": null, "upper_mark_eV": -1.1}, "B 2p": {"electrons_per_atom": 2.3, "centre_eV": null, "lower_mark_eV": null, "upper_mark_eV": -2.5}, "S 3p": {"electrons_per_atom": 4.3, "centre_eV": -3.36, "lower_mark_eV": -7.3, "upper_mark_eV": -0.8}}, "shares_within_0.3_eV_of_the_valence_band_top_percent": {"S 3p": 77, "Sn 5s": 16, "Sn 5p": 4, "B 2p": 1, "the rest": 2}, "shares_within_0.3_eV_of_the_conduction_band_bottom_percent": {"Sn 5p": 47, "S 3p": 17, "B 2p": 14, "the rest": 22}, "shares_of_the_highest_filled_state_percent": {"S 3p": 78, "Sn 5s": 16, "Sn 5p": 4, "B 2p": 1, "the rest": 2}, "shares_of_the_lowest_empty_state_percent": {"Sn 5p": 44, "B 2p": 19, "S 3p": 13, "Sn 5s": 1, "the rest": 23}}, "structure": {"cell": {"a": 6.526, "b": 14.295, "c": 6.06, "beta": 111.56}, "sites": [["Sn", "4e", 0.2196, 0.1113, 0.2548], ["B", "4e", 0.2713, 0.7281, 0.8214], ["B", "4e", 0.4686, 0.5803, 0.5816], ["S", "4e", 0.0874, 0.7374, 0.0051], ["S", "4e", 0.2668, 0.0062, 0.8578], ["S", "4e", 0.3771, 0.6003, 0.8445], ["S", "4e", 0.4679, 0.1952, 0.0406]], "relaxed_in": "r²SCAN", "starting_structure": "a guess, made by putting other elements into another crystal's structure, and relaxing or resizing it with learned potentials"}, "ground_state": {"method": "r²SCAN", "program": "our DFT code", "energy_above_hull_meV_per_atom": 19, "magnetic_order": "none"}, "notes_on_the_results": {"notes": ["Part of Sn 5p lies far down, among the s bands, which pull its lower mark down to −11.3 eV, and can pull its centre too, which comes out at −3.58 eV, so neither is given as a value.", "Part of B 2p lies far down, among the s bands, which pull its lower mark down to −13.8 eV, and can pull its centre too, which comes out at −7.00 eV, so neither is given as a value."]}, "run_times": {"this_property": ["Our DFT code, r²SCAN single point with density of states (28 atoms, 60 k-points, 360-point k-mesh for the density of states): 69 s on 16 vCPUs (AMD EPYC)."]}}